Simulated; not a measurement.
{"property": "segregation of a dopant, solute or vacancy to a planar fault", "host": "CdS", "host_structure": "wurtzite", "fault": "I2 stacking fault on (0 0 0 1)", "guest": "Br on a site of S, at a charge of +1", "series": ["Guests on sites of S at the I2 stacking fault on (0 0 0 1) in wurtzite CdS"], "definition": "A segregation energy is that of the cell with the guest at a site, less that with it at the reference, 13.1 Å from the fault's middle. A negative one means that the fault binds the guest. The cell has a uniform background of opposite charge, and no free carriers. The record is for this charge alone, which needn't be the stable one. The fault is polar: in r²SCAN an electron's potential energy steps by −0.079 eV across it, as the height rises towards the cation face. So a positive guest lies 0.079 eV higher anywhere above the fault, until free carriers screen the step. Its energies are shifted to count from the crystal on the other side, with the repeated cell's own field taken out. Every method takes r²SCAN's step, so they agree more than they otherwise would.", "method": "r²SCAN, with plane waves and PAW, in a fixed periodic cell of 192 sites, in which the faults lie 27 Å apart and the guest 14.4 Å from its images. The learned potential PET-MAD, which knows no charge, relaxed 20 starts, with the guest or its neighbours pushed off each site. r²SCAN relaxed every atom, from each ideal site, shaken and without symmetry. The plane waves faded out smoothly about a cutoff of 390 eV, with Gaussian smearing of 0.01 eV, and energies are taken to zero width. The k-mesh was 2×2×1, shifted off Γ. The DFT code's search for lower electronic states ran on each final structure, and included magnetic ones. HSE06 and PBEsol repeated the main sites as single points on r²SCAN's structures, at 300 and 300 eV. The structures were scaled by 0.991 for PBEsol, which brings the pure host to that functional's own volume. There is no spin–orbit coupling, and no vibration or temperature. Neighbours are listed out to 3.10 Å, or to 1.22 times the nearest one's distance if that is more.", "known_errors": "No segregation energy has been checked against a measurement. Wider or longer cells moved ten guests' energies by 0.003 eV (3%) on average, and at most by 0.019. A search with about three times the starts, and harder shakes, changed one of 32 cases drawn at random by over 0.01 eV: an interstitial H, by 0.08. None of those guests had a lone pair.", "segregation_energy_on_the_site_nearest_the_fault's_middle_eV": {"r2SCAN": 0.022, "HSE06": 0.02, "PBEsol": 0.026}, "agreement": "The methods agree on the sign. They span 0.006, or 26% of their mean size.", "lowest_site_near_the_fault": {"height_ang": -3.8, "segregation_energy_eV": {"r2SCAN": 0.002, "HSE06": 0.0, "PBEsol": 0.004}}, "sites": [{"height_ang": -0.42, "segregation_energy_eV": {"r2SCAN": 0.022, "HSE06": 0.02, "PBEsol": 0.026}, "r2SCAN": {"without_the_guest": {"stacking": "cubic", "neighbours_ang": "3 Cd at 2.545, 1 Cd at 2.550", "bader_charge_e": -0.94}, "neighbours_ang": "3 Cd at 2.858, 1 Cd at 2.898", "move_off_the_site_ang": 0.02, "bader_charge_e": -0.59, "gap_on_a_mesh_that_misses_the_band_edges_eV": 2.04}}, {"height_ang": 2.97, "segregation_energy_eV": {"r2SCAN": 0.066, "HSE06": 0.066, "PBEsol": 0.066}, "r2SCAN": {"without_the_guest": {"stacking": "cubic", "neighbours_ang": "4 Cd at 2.547", "bader_charge_e": -0.94}, "neighbours_ang": "3 Cd at 2.862, 1 Cd at 2.883", "move_off_the_site_ang": 0.01, "bader_charge_e": -0.59, "gap_on_a_mesh_that_misses_the_band_edges_eV": 2.03}}, {"height_ang": -3.8, "segregation_energy_eV": {"r2SCAN": 0.002, "HSE06": 0.0, "PBEsol": 0.004}, "r2SCAN": {"without_the_guest": {"stacking": "hexagonal", "neighbours_ang": "3 Cd at 2.544, 1 Cd at 2.549", "bader_charge_e": -0.94}, "neighbours_ang": "3 Cd at 2.855, 1 Cd at 2.893", "move_off_the_site_ang": 0.02, "bader_charge_e": -0.59, "gap_on_a_mesh_that_misses_the_band_edges_eV": 2.07}}, {"height_ang": -10.57, "segregation_energy_eV": {"r2SCAN": 0.0}, "r2SCAN": {"without_the_guest": {"stacking": "hexagonal", "neighbours_ang": "4 Cd at 2.546", "bader_charge_e": -0.95}, "neighbours_ang": "3 Cd at 2.857, 1 Cd at 2.894", "move_off_the_site_ang": 0.02, "bader_charge_e": -0.59, "gap_on_a_mesh_that_misses_the_band_edges_eV": 2.12}}, {"height_ang": 13.12, "role": "the reference", "stands_at_eV": 0.079, "r2SCAN": {"without_the_guest": {"stacking": "hexagonal", "neighbours_ang": "4 Cd at 2.546", "bader_charge_e": -0.95}, "neighbours_ang": "3 Cd at 2.856, 1 Cd at 2.894", "move_off_the_site_ang": 0.02, "bader_charge_e": -0.59, "gap_on_a_mesh_that_misses_the_band_edges_eV": 2.1}}], "clean_fault_r2SCAN": {"energy_mJ_per_m2": 12.5, "expansion_along_the_normal_ang": 0.011, "volume_for_each_site_ang3": 25.41}, "perfect_crystal_r2SCAN": {"space_group": "P6_3mc (186)", "unstrained_cell_to_which_the_indices_refer": {"a_ang": 4.164, "b_ang": 4.164, "c_ang": 6.765, "alpha": 90.0, "beta": 90.0, "gamma": 120.0}, "bulk_modulus_at_fixed_shape_and_sites_GPa": 60, "unstrained_gap_eV": 1.64}, "structures_r2SCAN": {"about": "The atoms are those nearest the guest, in Å from it, with z along the fault's normal.", "cell_ang": [[12.492, -7.212, 0.0], [0.0, 14.424, 0.0], [-2.082, -1.202, 27.071]], "at_a_height_of_-0.42_ang": ["Br 0.000 0.000 0.000", "Cd 2.334 1.347 0.954", "Cd 0.000 -2.694 0.954", "Cd -2.333 1.347 0.954", "Cd 0.000 -0.001 -2.898", "S 0.000 2.443 -3.388", "S -2.116 -1.222 -3.389", "S 2.117 -1.222 -3.388", "S 2.079 3.639 -0.005", "S 4.191 -0.019 -0.004", "S -2.112 -3.620 -0.005", "S -4.191 -0.019 -0.005", "S -2.081 1.201 3.434", "S -2.079 3.639 -0.004", "S 2.082 1.201 3.435", "S 0.000 -2.403 3.434", "S 2.113 -3.620 -0.004"], "at_the_reference": ["Br 0.000 0.000 0.000", "Cd -0.001 2.695 0.946", "Cd 2.334 -1.347 0.947", "Cd -2.334 -1.347 0.946", "Cd 0.000 0.000 -2.894", "S -2.116 -1.221 -3.385", "S 2.116 -1.221 -3.385", "S 0.000 2.444 -3.385", "S 4.191 0.022 -0.004", "S 2.076 -3.641 -0.004", "S 2.114 3.619 -0.004", "S -2.077 -3.641 -0.005", "S -4.192 0.022 -0.005", "S -2.116 3.619 -0.005", "S -2.092 -1.207 3.428", "S 0.000 2.415 3.428", "S 2.091 -1.207 3.429", "Cd -0.001 0.000 4.243"]}, "run_times": ["r²SCAN relaxation of the perfect crystal, in the DFT code (4 atoms): 13 s on 8 vCPUs (AMD EPYC).", "r²SCAN relaxation of a fault, with single points of it and of the perfect crystal, in the DFT code, 2 runs (16 to 28 atoms): 48 to 84 s each on 16 vCPUs (AMD EPYC).", "a search of a guest's sites and forms on the learned potential PET-MAD (192 atoms): 81 s on 16 vCPUs (Intel Xeon).", "r²SCAN runs of the wide cell without a guest, in the DFT code, 2 runs (192 atoms): 58 to 212 s each on 16 vCPUs (Intel Xeon).", "r²SCAN relaxation and single point of a guest at one site, in the DFT code, 5 runs (192 atoms): 429 to 851 s each on 16 vCPUs (AMD EPYC, Intel Xeon).", "HSE06 single points on r²SCAN's structures, in the DFT code (192 atoms): 3,677 s on 32 vCPUs (AMD EPYC 9755).", "PBEsol search for the perfect crystal's volume, in the DFT code (4 atoms): 5 s on 8 vCPUs (AMD EPYC).", "PBEsol single points on r²SCAN's structures, in the DFT code, 4 runs (192 atoms): 201 to 317 s each on 16 vCPUs (AMD EPYC, AMD EPYC 9755)."]}